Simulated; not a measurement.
{"formula": "FrKHfO3", "space_group": "Cmcm", "property": "orbital make-up of the electronic states", "method": {"name": "r²SCAN, with Löwdin's projections of the states", "program": "our DFT code", "known_error": "In our tests on 61 crystals, our DFT code and VASP agreed within 0.05 eV on a centre and 1 point on a share nine times in ten, but another choice of orbitals often changes a share by 10 to 60% of itself, and typically moves a centre by 0.1 eV, or by 0.3 for an early metal's d and 0.7 for a metal's p."}, "notes": ["Our DFT code projects the states on free atoms' orbitals, made orthogonal by Löwdin's method, and our own script averages over energy, so counts and shares are approximate.", "A shell's centre is the mean energy of the middle 80% of its filled states, over all its element's atoms, and its marks are the means around their 10% and 90% points. Its count includes its share of the bonds, so a formally empty shell has one too.", "What a shell has below the lowest energy that is counted, as in the 2s bands of N, O and F, is left out, so its count can be short.", "Energies are from the valence-band top, and states are counted down to −12 eV, or −17 for K 3p. A shell may have gaps between its marks, so its centre is a mean and needn't be a level. Weight in a distant band can pull a mark far out, and the centre too.", "The shares of the highest filled and the lowest empty state are means over any states that are degenerate with them. Those within 0.3 eV can differ, since a flatter band nearby can outweigh that state.", "These states are calculated without spin–orbit coupling, which would split Hf 5d.", "The remaining notes are on the crystal's structure and ground state.", "Nearly all the compounds of Fr from which the hull is built are copies of like elements' compounds, so a missing competing phase is likelier than usual.", "The gap in r²SCAN is typically 20 to 30% too narrow, by our tests."], "caution": "Some of these results are doubtful; see the notes after them.", "values": {"filled_shells": {"K 3p": {"electrons_per_atom": 6.0, "centre_eV": -11.93, "lower_mark_eV": -12.1, "upper_mark_eV": -11.8}, "Hf 5d": {"electrons_per_atom": 1.9, "centre_eV": -2.17, "lower_mark_eV": -3.5, "upper_mark_eV": -1.2}, "O 2p": {"electrons_per_atom": 5.1, "centre_eV": -1.35, "lower_mark_eV": -2.7, "upper_mark_eV": -0.4}}, "shares_within_0.3_eV_of_the_valence_band_top_percent": {"O 2p": 95, "the rest": 5}, "shares_within_0.3_eV_of_the_conduction_band_bottom_percent": {"O 2p": 2, "Hf 5d": 1, "the rest": 97}, "shares_of_the_highest_filled_state_percent": {"O 2p": 93, "the rest": 6}, "shares_of_the_lowest_empty_state_percent": {"Hf 5d": 1, "the rest": 99}}, "structure": {"cell": {"a": 6.527, "b": 12.503, "c": 5.966}, "sites": [["Fr", "4c", 0, 0.2377, 0.25], ["K", "4c", 0, 0.9182, 0.25], ["Hf", "4c", 0, 0.5488, 0.25], ["O", "4c", 0, 0.7015, 0.25], ["O", "8e", 0.298, 0, 0]], "relaxed_in": "r²SCAN", "starting_structure": "a guess, made by putting other elements into another crystal's structure, with its cell estimated from like compounds, by learned potentials and a fit to DFT's volumes"}, "ground_state": {"method": "r²SCAN", "program": "our DFT code", "energy_above_hull_meV_per_atom": 0, "magnetic_order": "none"}, "notes_on_the_results": {"notes": ["The highest energy at which K 3p holds most of the states is −11.72 eV, and the next band begins 2.30 eV above that.", "The rest of the states lies in shells that aren't named, such as most elements' outer s, or in no orbital, as between the atoms. At the conduction-band bottom it is so large that the named shells are a poor description. Most metals' empty p shells aren't projected on, so their neighbours' counts and shares take in part of that weight.", "The remaining notes are on the crystal's structure and ground state.", "The crystal's relaxation began in space group C2/c with 12 atoms in the primitive cell, and ended within 0.03 Å of the higher symmetry of space group Cmcm."]}, "run_times": {"this_property": ["Our DFT code, r²SCAN single point with density of states (12 atoms, 5×5×5 k-mesh, 10×10×10 k-mesh for the density of states): 28 s on 16 vCPUs (AMD EPYC)."]}}